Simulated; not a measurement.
{"series": "Pairs of Ti on a site of Si with a defect on a site of Si in 4H-SiC, at the charge -2", "what_changes": "the partner", "about": "These values are gathered from the members' own records, and the series may have further members that aren't given here. A pair of members is compared in the methods that have both. The methods disagree on it if two put it in opposite orders, each by more than any stated margin, and it's otherwise too close to tell if one is within that margin. Signs are counted likewise. A percentage is null where the mean size is within the margin. Agreement between methods doesn't show that they're right.", "quantities": [{"quantity": "the relaxation volume with the Fermi level tied to the valence band's edge, in Å³", "methods_and_checks": ["Plane-wave PAW DFT, from supercells' stresses, with each method on its own lattice. Against measurements, and as a share of their mean size, HSE06 missed the volumes of 12 dopants in Si, Ge, GaAs and diamond by 20% on average, the pressure shifts of 16 levels in Si, Ge, GaAs and InP by 19%, and the traceless dipoles of 6 defects in Si and diamond by 26%, with every clear sign right. Most of those levels' shifts are largely the band's own. No other host was checked, and so no oxide or nitride."], "members": [{"member": "Be on a site of Si", "HSE06": 4.3, "DD-r²SCAN": 4.6, "r²SCAN": 4.4}, {"member": "Mg on a site of Si", "HSE06": 13.3, "DD-r²SCAN": 13.4, "r²SCAN": 13.3}, {"member": "a vacancy of Si", "HSE06": 8.1, "DD-r²SCAN": 8.1, "r²SCAN": 8.1}], "agreement": {"margin": 0.7, "all methods": {"on_each_member's_sign": {"agree": 3, "disagree": 0}, "on_each_pair's_order": {"agree": 3, "disagree": 0}}, "DD-r²SCAN against HSE06": {"on_each_member's_sign": {"agree": 3, "disagree": 0}, "on_each_pair's_order": {"agree": 3, "disagree": 0}, "mean_difference": 0.133, "mean_absolute_difference_as_percent_of_the_mean_size": 1.6, "mean_absolute_difference_in_changes_between_members_as_percent_of_their_mean_size": 3.3}, "r²SCAN against HSE06": {"on_each_member's_sign": {"agree": 3, "disagree": 0}, "on_each_pair's_order": {"agree": 3, "disagree": 0}, "mean_difference": 0.0333, "mean_absolute_difference_as_percent_of_the_mean_size": 0.4, "mean_absolute_difference_in_changes_between_members_as_percent_of_their_mean_size": 1.1}}}]}